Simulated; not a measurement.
{"formula": "Pt3Ga2S2", "space_group": "R-3m", "property": "Bader charges", "method": {"name": "r²SCAN, with Bader's analysis of the density", "program": "our DFT code", "known_error": "In our tests on over 100 crystals, our DFT code's and VASP's mean charges of an element differed by 0.01 e in the median, and by about 0.3 e at most, in perchlorates, where our DFT code's match a calculation with all the electrons."}, "notes": ["A Bader charge is not an oxidation state: in a salt it's usually smaller, and in an alloy it also counts how the atoms share the space.", "Our own script averages the atoms' charges, and gives any maximum of the density on a bond between two like atoms of a non-metal or metalloid to those atoms.", "Electrons between the atoms, as in an electride, count as an atom's unless the density has a maximum there.", "The values leave out spin–orbit coupling."], "structure": {"cell": {"a": 5.74, "c": 12.737}, "sites": [["Pt", "9d", 0.5, 0, 0.5], ["Ga", "3a", 0, 0, 0], ["Ga", "3b", 0, 0, 0.5], ["S", "6c", 0, 0, 0.2941]], "relaxed_in": "r²SCAN", "starting_structure": "a guess, made by putting other elements into a known structure and scaling its cell"}, "values": {"mean_charges_e": {"Pt": -0.23, "Ga": 0.79, "S": -0.45}, "mean_basin_volumes_Å3": {"Pt": 18.8, "Ga": 14.0, "S": 18.3}}, "ground_state": {"method": "r²SCAN", "program": "our DFT code", "energy_above_hull_meV_per_atom": 284, "magnetic_order": "none"}, "run_times": {"this_property": ["Our DFT code, r²SCAN single point with Bader charges (7 atoms, 9×9×9 k-mesh): 18 s on 4 vCPUs (AMD EPYC)."]}}